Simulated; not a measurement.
{"material": "Pm-3m LaCd(100) on I4/mmm Pr₂O₂Te(102)", "family": "metals on semiconductors and insulators", "design": {"substrate": "Pr2O2Te", "film": "LaCd", "fit": 1}, "method": "One abrupt interface between two stoichiometric slabs in vacuum, at 0 K, with the film strained to the substrate. Indices are on the axes of each space group's standard setting. Each crystal was relaxed beforehand in r²SCAN+rVV10 in VASP. The learned potential PET-MAD ranked its faces and endings, and with D3 chose the arrangement, and but for magnetic metals and some other magnets set the film's thinning and inner displacements and each slab's far face, which DFT holds as they are. r²SCAN+rVV10 in our DFT code (PAW, 480 eV, dipole correction) relaxed up to 6 Å on each side of the interface, and the same atoms of each slab alone, for up to three pairs of endings. The values are those of the pair with the highest work of separation less the cost of its two cuts, which is the potential's less what the bare slabs gain in DFT. Band edges are those of the unstrained bulk crystals in HSE06, plus any spin–orbit shift from r²SCAN in VASP, lined up by the atoms' potentials in each slab's middle, and followed to the interface along any field there.", "check_against_measurements": {"summary": "The barriers were compared with published measurements on 249 pairs, whatever face was measured and with a pair's two barriers related by its measured gap, and were 0.45 eV off for electrons and 0.53 for holes (root mean square), with the largest misses on wide gaps. Their differences between two substrates under one metal beat predicting none, though for electrons only narrowly without the gaps of over 5 eV, but those between two metals on one substrate didn't: they were 0.44 eV off against 0.38, though 70% of those measured at 0.2 eV or more had the right sign. The works were compared with those of 62 pairs, mostly from liquid drops on ceramics or glass and then raised by 28% (the median by which the solid metals' calculated surface energies exceed their liquids' measured surface tensions), and were 0.76 J/m² too high on average, most of all on nitrides, SiC and diamond, and their differences were worse than predicting none (1.04 against 0.54 J/m²). The dipole is unchecked. Where two metals' barriers were calculated to differ by 0.65 eV or more, the measured difference was typically a third of that, so a ranking of metals is the calculation's, and may not hold in real contacts. The 25 electron barriers that were calculated at 0.6 eV or less, with 1.5 eV or more for holes, were 0.5 eV too low on average. About a fifth of the library was added after this comparison: most of its magnets, ordered alloys and semimetals, every crystal of over 24 atoms, and those with Pr, Nd or a noble gas. Eleven electron barriers with those metals, seven of them Cr's, were then 0.77 eV off, or 0.43 without Cr on BN, which was 2.2 eV too low. Three more were stopped unfinished.", "properties": {"electron barrier": {"bar": "missed, with an error in a change of substrate of 0.63 eV, against a bar of 0.40 and 1.31 for predicting no change", "least_change_taken_as_resolved": "0.65 eV"}, "hole barrier": {"bar": "missed, with an error in a change of substrate of 0.80 eV, against a bar of 0.40 and 1.71 for predicting no change", "least_change_taken_as_resolved": "0.8 eV"}}, "failed": {"a barrier's change between two metals on one substrate": "an error of 0.44 eV, against a bar of 0.40 and 0.38 for predicting no change", "work of separation": "an error in a change of 1.04 J/m², against a bar of 0.45 and 0.54 for predicting no change"}}, "known_limit": "Against measurements of liquid metals on crystals with a gap, this method's works of separation did worse than predicting no change. They are those of ideal, clean faces, and can be many times the measured ones, above all on diamond, SiC and nitrides.", "warnings": ["The 4f electrons of Pr are held in the core, as for a trivalent atom, by pslibrary's PAW files with an added f projector that was set by agreement with VASP.", "In real Pr₂O₂Te, 4f levels can lie inside this gap, which may then be narrower, and neither code has them.", "Nothing tests how far the two crystals would react in time, or whether this interface could be grown. Other faces, endings or oxygen contents can give very different values."], "caution": "Some of these results are doubtful; see the notes after them.", "substrate": {"formula": "Pr2O2Te", "space_group": "I4/mmm", "lattice_lengths_A": [4.078, 4.078, 12.969], "face": "(102)", "cells_in_the_ending": 1, "outer_planes_before_relaxing": "Pr, O₂Te at 0.6 Å, Pr at 1.3 Å, Pr at 1.7 Å", "on_the_relaxed_bare_face": "each element's outermost atom lies at a depth of 0.0 Å for Pr, 0.3 Å for O and 0.5 Å for Te", "hse06_gap_eV": 2.25, "r2scan_rvv10_gap_without_spin_orbit_coupling_eV": 2.06, "spin_orbit_coupling_included": true, "bare_ionisation_energy_eV": 3.84, "bare_electron_affinity_eV": 1.59}, "film": {"formula": "LaCd", "space_group": "Pm-3m", "lattice_lengths_A": [3.905, 3.905, 3.905], "face": "(100)", "cells_in_the_ending": 1, "outer_planes_before_relaxing": "La, Cd at 2.0 Å", "on_the_relaxed_bare_face": "each element's outermost atom lies at a depth of 0.0 Å for La and 1.7 Å for Cd", "note": "The lattice lengths are the unstrained crystal's, and the bare levels the strained film's.", "bare_work_function_eV": 2.8}, "fit": "4 cells of LaCd(100) on 1 of Pr₂O₂Te(102), with [010] along [010], in 62.5 Å² and 79 atoms; the film is strained by +4.4% and −1.9% in the plane and −2.4% along its normal", "values": {"electron_barrier_eV": 0.2, "hole_barrier_eV": 2.05, "work_of_separation_J_per_m2": 1.28, "shortest_distance_across_A": 2.32, "interface_dipole_eV": 1.01}, "standard_errors": {}, "definitions": {"electron_barrier_eV": "The substrate's conduction edge less the Fermi level.", "hole_barrier_eV": "The Fermi level less the substrate's valence edge.", "work_of_separation_J_per_m2": "The energy to part the interface into two relaxed slabs, with the film still strained.", "shortest_distance_across_A": "The shortest distance between an atom of the substrate and one of the film.", "interface_dipole_eV": "How far joining raises the film's levels against the substrate's, from where a common vacuum level puts them."}, "search": ["the learned potential PET-MAD, with D3's dispersion, relaxed 32 placings of 2 pairs of endings, and has a work of separation of 1.22 J/m² for this one", "Pr₂O₂Te ends, before relaxing and in one cell of its face, in Pr, O₂Te at 0.6 Å, Pr at 1.3 Å, Pr at 1.7 Å", "LaCd ends, before relaxing and in one cell of its face, in La, Cd at 2.0 Å", "the potential has no spin, and was given La in place of Pr"], "other_endings": ["in the same DFT with LaCd ending in Cd, La at 2.0 Å, which ranks 0.46 J/m² behind: electron barrier 0.85 eV, hole barrier 1.39 eV, dipole +1.50 eV and work of separation 0.81 J/m², with a bare work function of 3.95 eV for LaCd and Cd–O nearest across (its joined cell's furthest atom, of Cd, moved 1.05 Å; less sure, for a slab that may have changed form)"], "bonding": "shortest distance across 2.32 Å (La–O, the film's atom first); contacts within 1.17 times their covalent radii and 0.7 Å of both atoms' shortest: La–O 4.8 per nm² at 2.32–2.97 Å, La–Te 1.6 per nm² at 3.15 Å, La–Pr 3.2 per nm² at 3.38 Å", "structure": {"cell_A": [[4.078, 0.0, 0.0], [0.0, 15.321, 0.0], [0.0, 0.0, 43.2]], "symbols": "Pr O O Te Pr Pr O O Te Pr Pr O O Te Pr Pr O O Te Pr Pr O O Te Pr Pr O O Te Pr Pr O O Te Pr Pr O O Te Pr Pr O O Te Pr Pr O O Te Pr Pr O O Te Pr Cd La Cd La Cd La Cd La Cd La Cd La Cd La Cd La Cd La Cd La Cd La Cd La", "substrate_atoms": 55, "positions_from_the_learned_potential_A": [[2.04, 13.37, 6.82], [0.0, 6.89, 7.37], [4.08, 14.32, 7.2], [4.08, 10.72, 7.27], [2.04, 7.88, 7.9], [4.08, 4.81, 8.5], [2.04, 13.55, 9.04], [2.04, 5.85, 9.06], [2.03, 2.08, 9.01], [4.08, 14.63, 9.59], [2.04, 11.44, 10.17], [0.0, 4.84, 10.81], [4.08, 12.51, 10.77], [4.08, 8.65, 10.75], [2.04, 5.85, 11.47], [4.08, 2.71, 11.88], [2.04, 11.43, 12.53], [2.04, 3.77, 12.53], [2.04, 15.26, 12.53], [0.0, 12.43, 13.16], [2.04, 9.34, 13.63], [4.08, 2.68, 14.26], [4.08, 10.34, 14.26], [4.08, 6.51, 14.26], [2.04, 3.68, 14.88], [4.08, 0.6, 15.35], [2.04, 9.26, 15.98], [2.04, 1.6, 15.98], [2.04, 13.09, 15.98], [0.0, 10.26, 16.61], [2.04, 7.17, 17.08], [4.08, 0.51, 17.71], [4.08, 8.17, 17.71], [4.08, 4.34, 17.71], [2.04, 1.51, 18.34], [4.08, 13.75, 18.81], [2.04, 7.09, 19.43], [2.04, 14.75, 19.43], [2.04, 10.92, 19.43], [4.08, 8.13, 20.03], [2.04, 4.96, 20.46], [0.0, 13.63, 21.2], [0.0, 6.04, 21.14], [0.0, 2.23, 21.29], [2.04, 14.73, 21.77], [0.0, 11.54, 22.2], [2.04, 4.96, 22.92], [2.04, 12.52, 22.9], [2.04, 8.82, 23.26], [0.0, 6.04, 23.42], [2.05, 2.94, 24.11], [0.01, 11.59, 25.36], [0.0, 4.01, 24.81], [4.07, 0.06, 24.47], [2.04, 12.76, 25.18], [2.05, 10.58, 36.38], [0.01, 12.49, 34.62], [2.05, 10.59, 32.69], [0.02, 12.3, 30.89], [2.05, 10.15, 28.65], [0.01, 12.39, 27.86], [2.05, 6.75, 36.38], [0.01, 8.66, 34.62], [2.05, 6.76, 32.69], [0.0, 8.55, 30.65], [2.05, 7.12, 28.3], [0.01, 9.25, 26.1], [2.05, 2.92, 36.38], [0.01, 4.83, 34.62], [2.05, 2.93, 32.69], [0.02, 5.05, 30.65], [2.06, 3.05, 28.78], [0.01, 4.81, 26.99], [2.05, 14.41, 36.38], [0.01, 1.0, 34.62], [2.05, 14.42, 32.69], [0.02, 1.17, 30.82], [2.06, 14.4, 29.32], [0.02, 0.86, 27.52]], "relaxed_positions_A": [[2.04, 13.37, 6.82], [0.0, 6.89, 7.37], [4.08, 14.32, 7.2], [4.08, 10.72, 7.27], [2.04, 7.88, 7.9], [4.08, 4.81, 8.5], [2.04, 13.55, 9.04], [2.04, 5.85, 9.06], [2.03, 2.08, 9.01], [4.08, 14.63, 9.59], [2.04, 11.44, 10.17], [0.0, 4.84, 10.81], [4.08, 12.51, 10.77], [4.08, 8.65, 10.75], [2.04, 5.85, 11.47], [4.08, 2.71, 11.88], [2.04, 11.43, 12.53], [2.04, 3.77, 12.53], [2.04, 15.26, 12.53], [0.0, 12.43, 13.16], [2.04, 9.34, 13.63], [4.08, 2.68, 14.26], [4.08, 10.34, 14.26], [4.08, 6.51, 14.26], [2.04, 3.68, 14.88], [4.08, 0.6, 15.35], [2.04, 9.26, 15.98], [2.04, 1.6, 15.98], [2.04, 13.09, 15.98], [0.0, 10.26, 16.61], [2.04, 7.17, 17.08], [4.08, 0.51, 17.71], [4.08, 8.17, 17.71], [4.08, 4.34, 17.71], [2.04, 1.51, 18.34], [4.08, 13.75, 18.81], [2.04, 7.09, 19.43], [2.04, 14.75, 19.43], [2.04, 10.92, 19.43], [4.08, 8.11, 20.05], [2.04, 5.01, 20.55], [0.0, 13.61, 21.16], [0.0, 6.04, 21.17], [0.0, 2.23, 21.18], [2.04, 14.66, 21.76], [0.0, 11.53, 22.31], [2.04, 4.96, 22.94], [2.04, 12.52, 22.85], [2.04, 8.79, 23.08], [0.0, 6.01, 23.52], [2.04, 2.9, 24.05], [0.0, 11.57, 24.97], [0.0, 3.93, 24.77], [4.08, 0.06, 24.38], [2.04, 12.77, 25.15], [2.04, 10.45, 36.48], [0.0, 12.37, 34.71], [2.04, 10.46, 32.78], [0.01, 12.1, 30.84], [2.04, 10.06, 28.57], [0.0, 12.41, 27.82], [2.04, 6.62, 36.48], [0.0, 8.54, 34.71], [2.04, 6.63, 32.78], [0.0, 8.42, 30.56], [2.04, 7.05, 28.04], [0.0, 9.34, 25.96], [2.04, 2.79, 36.48], [0.0, 4.71, 34.71], [2.04, 2.8, 32.78], [-0.0, 4.94, 30.56], [2.04, 2.8, 28.92], [0.01, 4.55, 27.01], [2.04, 14.28, 36.48], [0.0, 0.88, 34.71], [2.04, 14.29, 32.78], [0.01, 1.06, 30.95], [2.05, 14.31, 29.49], [0.0, 0.62, 27.48]], "largest_force_eV_per_A": 0.068}, "notes_on_the_results": {"warnings": ["The joined cell has rearranged, moving an atom of La in LaCd by 1.4 Å, and another search could end elsewhere.", "In the joined cell, through much of the slab of LaCd, some distances between neighbours have changed by about 0.4 Å beyond any strain, so it may no longer have the structure that is named."]}, "run_times": ["structure search with the learned potential PET-MAD and D3 (79 atoms): 164 s on 16 vCPUs (AMD EPYC).", "r²SCAN+rVV10 potentials and edges of a bulk crystal in our DFT code (5 atoms): 6 s on 16 vCPUs (AMD EPYC).", "HSE06 band edges of a bulk crystal in our DFT code (5 atoms): 37 s on 16 vCPUs (Intel Xeon).", "r²SCAN+rVV10 relaxation of a slab in our DFT code, 2 runs (55 to 79 atoms): 116 to 371 s each on 16 vCPUs (AMD EPYC).", "r²SCAN+rVV10 single point of a slab in our DFT code, 2 runs (55 to 79 atoms): 53 to 166 s each on 16 vCPUs (AMD EPYC).", "r²SCAN+rVV10 relaxation of a slab in our DFT code, 3 runs (24 to 79 atoms): 56 to 2,303 s each on 16 vCPUs (AMD EPYC).", "r²SCAN+rVV10 single point of a slab in our DFT code, 3 runs (24 to 79 atoms): 39 to 964 s each on 16 vCPUs (AMD EPYC, Intel Xeon)."]}